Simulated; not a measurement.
{"formula": "Ba6Nb2O11", "space_group": "P1", "property": "surface energy and band edges", "of": {"face": "(0 1 -3)", "terminations": ["O, with Ba2O2 at 0.34 Å beneath it as cut", "3 O, with Ba at 0.12 Å beneath it as cut"]}, "method": {"name": "r²SCAN on a slab", "program": "dft"}, "notes": ["The slab's two sides differ, so its energy and stress are their means, and any pair of numbers is in the order of the terminations.", "The slab is bare and stoichiometric. A learned potential (PET-OMat) chose its cut.", "The remaining notes are on the crystal's structure and ground state.", "In a wide-gap oxide of Ti, V, Nb, Ta, Mo or W, the gap in r²SCAN is typically 0 to 15% below the measured edge of absorption, by our tests."], "caution": "Some of these results are doubtful; see the notes after them.", "structure": {"cell": {"a": 6.188, "b": 6.196, "c": 20.402, "alpha": 91.09, "beta": 97.44, "gamma": 119.54}, "sites": [["Ba", "1a", 0, 0, 0], ["Ba", "1a", 0.0391, 0.4949, 0.6838], ["Ba", "1a", 0.1097, 0.0774, 0.1837], ["Ba", "1a", 0.1797, 0.0384, 0.3732], ["Ba", "1a", 0.2681, 0.6294, 0.8735], ["Ba", "1a", 0.3885, 0.1807, 0.7159], ["Ba", "1a", 0.4752, 0.7615, 0.2161], ["Ba", "1a", 0.5282, 0.7223, 0.4058], ["Ba", "1a", 0.6174, 0.2939, 0.9053], ["Ba", "1a", 0.659, 0.8078, 0.5894], ["Ba", "1a", 0.7249, 0.3666, 0.0888], ["Ba", "1a", 0.9385, 0.4379, 0.5006], ["Nb", "1a", 0.2952, 0.1173, 0.5447], ["Nb", "1a", 0.3641, 0.6821, 0.0447], ["Nb", "1a", 0.7561, 0.3992, 0.2947], ["Nb", "1a", 0.8281, 0.8347, 0.7946], ["O", "1a", 0.0058, 0.5313, 0.3712], ["O", "1a", 0.0275, 0.4567, 0.9885], ["O", "1a", 0.1259, 0.8378, 0.6024], ["O", "1a", 0.1973, 0.9927, 0.8256], ["O", "1a", 0.1991, 0.7991, 0.1048], ["O", "1a", 0.2346, 0.3456, 0.6014], ["O", "1a", 0.3136, 0.4092, 0.1038], ["O", "1a", 0.3648, 0.8955, 0.4895], ["O", "1a", 0.4165, 0.9578, 0.9868], ["O", "1a", 0.4411, 0.4004, 0.2946], ["O", "1a", 0.4591, 0.6219, 0.7634], ["O", "1a", 0.4641, 0.387, 0.4854], ["O", "1a", 0.5226, 0.5571, 0.985], ["O", "1a", 0.5734, 0.0609, 0.3259], ["O", "1a", 0.6245, 0.2343, 0.6042], ["O", "1a", 0.7032, 0.9018, 0.0988], ["O", "1a", 0.7678, 0.9583, 0.8715], ["O", "1a", 0.8066, 0.2653, 0.2181], ["O", "1a", 0.8288, 0.5202, 0.7948], ["O", "1a", 0.8851, 0.738, 0.2636], ["O", "1a", 0.8872, 0.01, 0.7181], ["O", "1a", 0.9589, -0.0014, 0.4858]], "relaxed_in": "r²SCAN", "starting_structure": "a guess, made by putting other elements into another crystal's structure, and relaxing or resizing it with learned potentials", "slab": {"atoms": 190, "thickness_A": 22.0, "surface_cell": {"a": 6.19, "b": 24.66, "gamma": 91.3}}}, "values": {"mean_surface_energy_J_per_m2": null, "ionisation_energy_eV": null, "electron_affinity_eV": null}, "ground_state": {"method": "r²SCAN", "program": "dft", "energy_above_hull_meV_per_atom": 0, "magnetic_order": "none"}, "notes_on_the_results": {"notes": ["Those differ slightly, which adds to the error of any difference between the runs, and can by itself fail a check.", "As cut, the slab has an electric field inside, from a polar cut or from charge that passes between its sides, and it wasn't relaxed. Another termination of this face needn't have one. Such a field tilts a slab's levels, and makes its energy depend on its thickness. So its figures are unreliable, and none is given as a value.", "The cut breaks 13.1 Ba–O (2.57 to 2.93 Å) and 2.6 Nb–O (1.89 to 2.01 Å) bonds per nm², besides 2.6 Ba–O (3.46 to 3.48 Å) contacts, for the two new faces together."], "on_the_method": {"known_error": "None applies, since it gives no value."}}, "run_times": {"this_property": ["The learned potential PET-OMat, first guess at the structure, which DFT may not use (38 atoms): 11 s on 4 vCPUs (AMD EPYC).", "The learned potential PET-OMat, screening and relaxations of candidate slabs, 7 runs: from 1.9 min (at most 128 atoms, 1 face) to 11 min (at most 128 atoms, 15 faces) on 16 vCPUs (AMD EPYC), summing to 35 min.", "r²SCAN single point, 26 runs: from 15 s (38 atoms, 16 k-points) to 8.8 min (114 atoms, 27 k-points, cell with vacuum) on 16 vCPUs (AMD EPYC), summing to 88 min.", "r²SCAN single point, 6 runs (cell with vacuum): from 11 min (190 atoms, 27 k-points) to 15 min (228 atoms, 18 k-points) on 32 vCPUs (AMD EPYC), summing to 75 min.", "r²SCAN single point, 4 runs (76 atoms, cell with vacuum): from 6.6 min (16 k-points) to 36 min (81 k-points) on 16 vCPUs (AMD EPYC), summing to 82 min.", "r²SCAN single point with band energies (38 atoms, 16 k-points, bands at 1 k-point): 15 s on 16 vCPUs (AMD EPYC).", "r²SCAN single point with band energies (38 atoms, 9 k-points, bands at 1 k-point): 29 s on 4 vCPUs (AMD EPYC).", "HSE06 single point with band energies (38 atoms, 9 k-points, bands at 5 k-points): 70 s on 16 vCPUs (AMD EPYC).", "Together these used 95 vCPU-hours.", "These runs were for 12 cuts of its faces together."]}}